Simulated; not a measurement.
{"material": "P-3m1 La₂O₃(0001) on P6₃/mmc WSe₂(0001)", "family": "junctions of semiconductors and insulators", "design": {"substrate": "WSe2", "film": "La2O3", "fit": 1}, "method": "One abrupt interface between two stoichiometric slabs in vacuum, at 0 K, with the film strained to the substrate. Indices are on the axes of each space group's standard setting. Each crystal was relaxed beforehand in r²SCAN+rVV10 in VASP. The learned potential PET-MAD ranked its faces and endings, and with D3 chose the arrangement, and but for magnetic metals and some other magnets set the film's thinning and inner displacements and each slab's far face, which DFT holds as they are. r²SCAN+rVV10 in our DFT code (PAW, 480 eV, dipole correction) relaxed up to 6 Å on each side of the interface, and the same atoms of each slab alone, for up to three pairs of endings. The values are those of the pair with the highest work of separation less the cost of its two cuts, which is the potential's less what the bare slabs gain in DFT. Band edges are those of the unstrained bulk crystals in HSE06, plus any spin–orbit shift from r²SCAN in VASP, lined up by the atoms' potentials in each slab's middle, and followed to the interface along any field there.", "check_against_measurements": {"summary": "The valence offsets were compared with published measurements on 103 pairs, whatever face was measured, and the conduction offsets on 40, many of them derived from measured gaps. They were 0.91 and 0.93 eV off (root mean square). Half of the valence offsets were within 0.38 eV, but 19 missed by over 1 eV, and the worst by 3.9 eV. Sorted afterwards, those with a face that is said to be made neutral by a partly filled plane, or with a warning of a field, did no better than predicting no change, and those with a gap of over 6 eV were about 1.2 eV off. The work and the dipole are unchecked. About a fifth of the library was added after this comparison: most of its magnets, ordered alloys and semimetals, every crystal of over 24 atoms, and those with Pr, Nd or a noble gas.", "properties": {"valence offset": {"bar": "missed, with a mean error in a change of 0.92 eV, against a bar of 0.35 and 1.76 for predicting no change", "least_change_taken_as_resolved": "0.95 eV"}, "conduction offset": {"bar": "missed, with a mean error in a change of 0.70 eV, against a bar of 0.35 and 1.42 for predicting no change", "least_change_taken_as_resolved": "0.95 eV"}}}, "warnings": ["Nothing tests how far the two crystals would react in time, or whether this interface could be grown. Other faces, endings or oxygen contents can give very different values."], "substrate": {"formula": "WSe2", "space_group": "P6_3/mmc", "lattice_lengths_A": [3.299, 3.299, 13.083], "face": "(0001)", "cells_in_the_ending": 1, "outer_planes_before_relaxing": "Se, W at 1.7 Å", "on_the_relaxed_bare_face": "each element's outermost atom lies at a depth of 0.0 Å for Se and 1.7 Å for W", "hse06_gap_eV": 1.42, "r2scan_rvv10_gap_without_spin_orbit_coupling_eV": 1.12, "spin_orbit_coupling_included": true, "bare_ionisation_energy_eV": 5.12, "bare_electron_affinity_eV": 3.7}, "film": {"formula": "La2O3", "space_group": "P-3m1", "lattice_lengths_A": [3.924, 3.924, 6.077], "face": "(0001)", "cells_in_the_ending": 1, "outer_planes_before_relaxing": "O, La at 0.7 Å, O at 2.1 Å", "on_the_relaxed_bare_face": "each element's outermost atom lies at a depth of 0.0 Å for O and 0.7 Å for La", "note": "The lattice lengths are the unstrained crystal's, and the bare levels the strained film's.", "hse06_gap_eV": 5.27, "r2scan_rvv10_gap_without_spin_orbit_coupling_eV": 4.18, "spin_orbit_coupling_included": true, "bare_ionisation_energy_eV": 6.7, "bare_electron_affinity_eV": 1.43}, "fit": "3 cells of La₂O₃(0001) on 4 of WSe₂(0001), with [01-10] along [11-20], in 37.7 Å² and 93 atoms; the film is strained by −2.9% and −2.9% in the plane and +3.7% along its normal", "values": {"valence_offset_eV": -1.57, "conduction_offset_eV": 2.29, "work_of_separation_J_per_m2": 0.35, "shortest_distance_across_A": 3.13, "interface_dipole_eV": 0.01, "alignment": "straddling (type I), with the lower conduction edge in WSe₂ and the higher valence edge in WSe₂"}, "standard_errors": {}, "definitions": {"valence_offset_eV": "The film's valence edge less the substrate's.", "conduction_offset_eV": "The film's conduction edge less the substrate's.", "work_of_separation_J_per_m2": "The energy to part the interface into two relaxed slabs, with the film still strained.", "shortest_distance_across_A": "The shortest distance between an atom of the substrate and one of the film.", "interface_dipole_eV": "How far joining raises the film's levels against the substrate's, from where a common vacuum level puts them."}, "search": ["the learned potential PET-MAD, with D3's dispersion, relaxed 32 placings, and has a work of separation of 0.48 J/m² for this one", "WSe₂ ends, before relaxing and in one cell of its face, in Se, W at 1.7 Å", "La₂O₃ ends, before relaxing and in one cell of its face, in O, La at 0.7 Å, O at 2.1 Å"], "other_endings": [], "bonding": "shortest distance across 3.13 Å (O–Se, the film's atom first); contacts within 1.17 times their covalent radii and 0.7 Å of both atoms' shortest: La–Se 2.7 per nm² at 3.73 Å", "structure": {"cell_A": [[6.599, 0.0, 0.0], [-3.299, 5.715, 0.0], [0.0, 0.0, 57.6]], "symbols": "Se W Se Se W Se Se W Se Se W Se Se W Se Se W Se Se W Se Se W Se Se W Se Se W Se Se W Se Se W Se Se W Se Se W Se Se W Se Se W Se O La O La O O La O La O O La O La O O La O La O O La O La O O La O La O O La O La O O La O La O O La O La O", "substrate_atoms": 48, "positions_from_the_learned_potential_A": [[1.66, 0.95, 7.21], [0.0, 1.9, 8.88], [1.65, 0.95, 10.54], [-0.0, 1.9, 13.85], [1.65, 0.95, 15.52], [-0.0, 1.9, 17.19], [1.65, 0.95, 20.4], [-0.0, 1.9, 22.06], [1.65, 0.95, 23.73], [-0.0, 1.94, 27.04], [1.65, 0.99, 28.7], [0.0, 1.94, 30.36], [0.01, 3.8, 7.21], [-1.65, 4.76, 8.88], [0.0, 3.8, 10.54], [-1.65, 4.76, 13.85], [-0.0, 3.81, 15.52], [-1.65, 4.76, 17.19], [-0.0, 3.81, 20.4], [-1.65, 4.76, 22.06], [-0.0, 3.81, 23.73], [-1.65, 4.8, 27.04], [-0.0, 3.85, 28.7], [-1.65, 4.8, 30.36], [4.96, 0.95, 7.21], [3.3, 1.9, 8.88], [4.95, 0.95, 10.54], [3.3, 1.9, 13.85], [4.95, 0.95, 15.52], [3.3, 1.9, 17.19], [4.95, 0.95, 20.4], [3.3, 1.9, 22.06], [4.95, 0.95, 23.73], [3.29, 1.94, 27.04], [4.95, 1.01, 28.7], [3.29, 1.95, 30.37], [3.31, 3.8, 7.21], [1.65, 4.76, 8.88], [3.3, 3.8, 10.54], [1.65, 4.76, 13.85], [3.3, 3.81, 15.52], [1.65, 4.76, 17.19], [3.3, 3.81, 20.4], [1.65, 4.76, 22.06], [3.3, 3.81, 23.73], [1.65, 4.81, 27.04], [3.3, 3.85, 28.7], [1.65, 4.82, 30.34], [2.75, 2.3, 50.39], [1.65, 4.2, 49.68], [3.86, 4.21, 48.1], [2.75, 2.29, 46.55], [1.65, 4.2, 45.83], [2.75, 2.3, 44.07], [1.65, 4.2, 43.36], [3.85, 4.2, 41.8], [2.75, 2.3, 40.25], [1.65, 4.2, 39.54], [2.74, 2.3, 37.77], [1.65, 4.2, 37.04], [3.9, 4.19, 35.52], [2.77, 2.28, 33.96], [1.65, 4.17, 33.37], [-0.55, 4.2, 50.39], [1.65, 0.39, 49.68], [3.86, 0.4, 48.1], [-0.55, 4.2, 46.55], [1.65, 0.39, 45.83], [-0.55, 4.2, 44.07], [1.65, 0.39, 43.36], [3.85, 0.39, 41.8], [-0.55, 4.2, 40.25], [1.65, 0.39, 39.54], [-0.54, 4.2, 37.78], [1.65, 0.39, 37.05], [3.86, 0.41, 35.53], [-0.57, 4.19, 33.94], [1.66, 0.4, 33.28], [6.05, 0.39, 50.39], [4.95, 2.3, 49.68], [0.56, 2.3, 48.1], [6.05, 0.39, 46.55], [4.95, 2.3, 45.83], [6.05, 0.39, 44.07], [4.95, 2.3, 43.36], [0.55, 2.3, 41.8], [6.05, 0.39, 40.25], [4.95, 2.3, 39.54], [6.05, 0.38, 37.79], [4.96, 2.29, 37.05], [0.51, 2.27, 35.53], [6.06, 0.4, 33.9], [4.95, 2.3, 33.24]], "relaxed_positions_A": [[1.66, 0.95, 7.21], [0.0, 1.9, 8.88], [1.65, 0.95, 10.54], [0.0, 1.9, 13.85], [1.65, 0.95, 15.52], [0.0, 1.9, 17.19], [1.65, 0.95, 20.4], [0.0, 1.9, 22.06], [1.65, 0.95, 23.73], [0.01, 1.93, 26.96], [1.66, 0.97, 28.63], [0.01, 1.92, 30.3], [0.01, 3.8, 7.21], [-1.65, 4.76, 8.88], [0.0, 3.8, 10.54], [-1.65, 4.76, 13.85], [0.0, 3.81, 15.52], [-1.65, 4.76, 17.19], [0.0, 3.81, 20.4], [-1.65, 4.76, 22.06], [0.0, 3.81, 23.73], [-1.64, 4.78, 26.96], [0.01, 3.83, 28.63], [-1.64, 4.77, 30.29], [4.96, 0.95, 7.21], [3.3, 1.9, 8.88], [4.95, 0.95, 10.54], [3.3, 1.9, 13.85], [4.95, 0.95, 15.52], [3.3, 1.9, 17.19], [4.95, 0.95, 20.4], [3.3, 1.9, 22.06], [4.95, 0.95, 23.73], [3.3, 1.93, 26.96], [4.96, 0.98, 28.63], [3.3, 1.93, 30.3], [3.31, 3.8, 7.21], [1.65, 4.76, 8.88], [3.3, 3.8, 10.54], [1.65, 4.76, 13.85], [3.3, 3.81, 15.52], [1.65, 4.76, 17.19], [3.3, 3.81, 20.4], [1.65, 4.76, 22.06], [3.3, 3.81, 23.73], [1.66, 4.79, 26.96], [3.3, 3.83, 28.63], [1.66, 4.8, 30.28], [2.75, 2.29, 50.42], [1.65, 4.19, 49.72], [3.85, 4.2, 48.14], [2.75, 2.29, 46.59], [1.65, 4.2, 45.87], [2.75, 2.29, 44.11], [1.65, 4.19, 43.4], [3.85, 4.19, 41.84], [2.75, 2.29, 40.29], [1.65, 4.19, 39.58], [2.75, 2.29, 37.79], [1.65, 4.19, 37.08], [3.87, 4.19, 35.54], [2.76, 2.28, 33.97], [1.65, 4.18, 33.35], [-0.55, 4.19, 50.42], [1.65, 0.38, 49.72], [3.85, 0.39, 48.14], [-0.55, 4.19, 46.59], [1.65, 0.39, 45.87], [-0.55, 4.19, 44.11], [1.65, 0.38, 43.4], [3.85, 0.38, 41.84], [-0.55, 4.19, 40.29], [1.65, 0.38, 39.58], [-0.55, 4.19, 37.79], [1.65, 0.38, 37.08], [3.85, 0.4, 35.53], [-0.56, 4.19, 33.98], [1.64, 0.39, 33.3], [6.05, 0.38, 50.42], [4.95, 2.29, 49.72], [0.55, 2.3, 48.14], [6.05, 0.38, 46.59], [4.95, 2.29, 45.87], [6.05, 0.38, 44.11], [4.95, 2.29, 43.4], [0.55, 2.29, 41.84], [6.05, 0.38, 40.29], [4.95, 2.29, 39.58], [6.05, 0.38, 37.79], [4.95, 2.29, 37.08], [0.53, 2.27, 35.54], [6.05, 0.39, 33.98], [4.95, 2.29, 33.28]], "largest_force_eV_per_A": 0.02}, "notes_on_the_results": {"warnings": ["In the slab of La₂O₃, the elements' potentials have shifted from the bulk's by amounts that differ by 0.30 eV, and their mean places its edges."]}, "run_times": ["structure search with the learned potential PET-MAD and D3 (93 atoms): 92 s on 16 vCPUs (AMD EPYC).", "r²SCAN+rVV10 potentials and edges of a bulk crystal in our DFT code, 2 runs (5 to 6 atoms): 6 s each on 16 vCPUs (AMD EPYC).", "HSE06 band edges of a bulk crystal in our DFT code, 2 runs (5 to 6 atoms): 7 to 15 s each on 16 vCPUs (AMD EPYC).", "r²SCAN+rVV10 relaxation of a slab in our DFT code, 3 runs (45 to 93 atoms): 33 to 650 s each on 16 vCPUs (AMD EPYC, Intel Xeon).", "r²SCAN+rVV10 single point of a slab in our DFT code, 3 runs (45 to 93 atoms): 13 to 133 s each on 16 vCPUs (AMD EPYC)."]}